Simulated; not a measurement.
{"material": "Fd-3m ZnAl₂S₄(111) on Pnma MoO₃(100)", "family": "junctions of semiconductors and insulators", "design": {"substrate": "MoO3", "film": "ZnAl2S4", "fit": 1}, "method": "One abrupt interface between two stoichiometric slabs in vacuum, at 0 K, with the film strained to the substrate. Indices are on the axes of each space group's standard setting. Each crystal was relaxed beforehand in r²SCAN+rVV10 in VASP. The learned potential PET-MAD ranked its faces and endings, and with D3 chose the arrangement, and but for magnetic metals and some other magnets set the film's thinning and inner displacements and each slab's far face, which DFT holds as they are. r²SCAN+rVV10 in our DFT code (PAW, 480 eV, dipole correction) relaxed up to 6 Å on each side of the interface, and the same atoms of each slab alone, for up to three pairs of endings. The values are those of the pair with the highest work of separation less the cost of its two cuts, which is the potential's less what the bare slabs gain in DFT. Band edges are those of the unstrained bulk crystals in HSE06, plus any spin–orbit shift from r²SCAN in VASP, lined up by the atoms' potentials in each slab's middle, and followed to the interface along any field there.", "check_against_measurements": {"summary": "The valence offsets were compared with published measurements on 103 pairs, whatever face was measured, and the conduction offsets on 40, many of them derived from measured gaps. They were 0.91 and 0.93 eV off (root mean square). Half of the valence offsets were within 0.38 eV, but 19 missed by over 1 eV, and the worst by 3.9 eV. Sorted afterwards, those with a face that is said to be made neutral by a partly filled plane, or with a warning of a field, did no better than predicting no change, and those with a gap of over 6 eV were about 1.2 eV off. The work and the dipole are unchecked. About a fifth of the library was added after this comparison: most of its magnets, ordered alloys and semimetals, every crystal of over 24 atoms, and those with Pr, Nd or a noble gas.", "properties": {"valence offset": {"bar": "missed, with a mean error in a change of 0.92 eV, against a bar of 0.35 and 1.76 for predicting no change", "least_change_taken_as_resolved": "0.95 eV"}, "conduction offset": {"bar": "missed, with a mean error in a change of 0.70 eV, against a bar of 0.35 and 1.42 for predicting no change", "least_change_taken_as_resolved": "0.95 eV"}}}, "known_limit": "Our DFT code often warns that a k-mesh, which is shifted off Γ, lacks the crystal's symmetry. For 107 bulk crystals with that warning, the HSE06 gaps were within 0.1 eV of VASP's. Its effect on the slabs is untested.", "warnings": ["Nothing tests how far the two crystals would react in time, or whether this interface could be grown. Other faces, endings or oxygen contents can give very different values."], "caution": "Some of these results are doubtful; see the notes after them.", "substrate": {"formula": "MoO3", "space_group": "Pnma", "lattice_lengths_A": [13.616, 3.687, 3.901], "face": "(100)", "cells_in_the_ending": 1, "outer_planes_before_relaxing": "O, MoO at 1.8 Å, O at 2.2 Å", "on_the_relaxed_bare_face": "each element's outermost atom lies at a depth of 0.0 Å for O and 1.7 Å for Mo", "hse06_gap_eV": 3.2, "r2scan_rvv10_gap_without_spin_orbit_coupling_eV": 2.25, "spin_orbit_coupling_included": true, "bare_ionisation_energy_eV": 9.57, "bare_electron_affinity_eV": 6.37}, "film": {"formula": "ZnAl2S4", "space_group": "Fd-3m", "lattice_lengths_A": [9.982, 9.982, 9.982], "face": "(111)", "cells_in_the_ending": 2, "outer_planes_before_relaxing": "Al, Zn₂ at 0.7 Å, S₈ at 1.5 Å, Al₆ at 2.9 Å", "on_the_relaxed_bare_face": "each element's outermost atom lies at a depth of 0.0 Å for Al, 0.6 Å for Zn and 0.7 Å for S", "note": "The lattice lengths are the unstrained crystal's, and the bare levels the strained film's.", "hse06_gap_eV": 3.41, "r2scan_rvv10_gap_without_spin_orbit_coupling_eV": 2.87, "spin_orbit_coupling_included": true, "bare_ionisation_energy_eV": 6.09, "bare_electron_affinity_eV": 2.67}, "fit": "2 cells of ZnAl₂S₄(111) on 6 of MoO₃(100), with [1-10] along [010], in 86.3 Å² and 256 atoms; the film is strained by +4.5% and −4.3% in the plane and +0.1% along its normal", "values": {"valence_offset_eV": 2.3, "conduction_offset_eV": 2.51, "work_of_separation_J_per_m2": 0.71, "shortest_distance_across_A": 1.82, "interface_dipole_eV": -1.19, "alignment": "staggered (type II), with the lower conduction edge in MoO₃ and the higher valence edge in ZnAl₂S₄"}, "standard_errors": {}, "definitions": {"valence_offset_eV": "The film's valence edge less the substrate's.", "conduction_offset_eV": "The film's conduction edge less the substrate's.", "work_of_separation_J_per_m2": "The energy to part the interface into two relaxed slabs, with the film still strained.", "shortest_distance_across_A": "The shortest distance between an atom of the substrate and one of the film.", "interface_dipole_eV": "How far joining raises the film's levels against the substrate's, from where a common vacuum level puts them."}, "search": ["the learned potential PET-MAD, with D3's dispersion, relaxed 32 placings, and has a work of separation of 0.93 J/m² for this one", "MoO₃ ends, before relaxing and in one cell of its face, in O, MoO at 1.8 Å, O at 2.2 Å", "ZnAl₂S₄(111) is made neutral by a partly filled outer plane, and ends, before relaxing and in 2 cells of its face, in Al, Zn₂ at 0.7 Å, S₈ at 1.5 Å, Al₆ at 2.9 Å"], "other_endings": [], "bonding": "shortest distance across 1.82 Å (Al–O, the film's atom first); contacts within 1.17 times their covalent radii and 0.7 Å of both atoms' shortest: Al–O 2.3 per nm² at 1.82–1.91 Å, Zn–O 1.2 per nm² at 2.02 Å", "structure": {"cell_A": [[7.374, 0.0, 0.0], [0.0, 11.704, 0.0], [0.0, 0.0, 57.6]], "symbols": "O Mo O O O O Mo O O Mo O O O O Mo O O Mo O O O O Mo O O Mo O O O O Mo O O Mo O O O O Mo O O Mo O O O O Mo O O Mo O O O O Mo O O Mo O O O O Mo O O Mo O O O O Mo O O Mo O O O O Mo O O Mo O O O O Mo O O Mo O O O O Mo O O Mo O O O O Mo O O Mo O O O O Mo O O Mo O O O O Mo O O Mo O O O O Mo O O Mo O O O O Mo O O Mo O O O O Mo O Al Zn Zn S S S S S S S S Al Al Al Al Al Al S S S S S S S S Zn Zn Al Al Zn Zn S S S S S S S S Al Al Al Al Al Al S S S S S S S S Zn Zn Al Al Zn Zn S S S S S S S S Al Al Al Al Al Al S S S S S S S S Zn Zn Al Al Zn Zn S S S S S S S S Al Al Al Al Al Al S S S S S S S S Zn Zn Al", "substrate_atoms": 144, "positions_from_the_learned_potential_A": [[0.92, 0.11, 7.05], [0.92, 0.28, 8.71], [0.92, 2.02, 8.92], [2.76, 11.69, 9.25], [0.92, 3.9, 11.09], [2.76, 1.88, 11.39], [2.76, 3.61, 11.61], [2.77, 3.77, 13.28], [0.92, 1.82, 13.87], [0.92, 1.65, 15.54], [0.92, 3.82, 15.76], [2.77, 1.95, 16.07], [0.92, 1.95, 17.89], [2.77, 0.08, 18.2], [2.77, 2.25, 18.42], [2.77, 2.08, 20.09], [0.92, 0.13, 20.68], [0.91, 0.28, 22.34], [0.94, 2.01, 22.59], [2.76, 11.65, 22.98], [0.94, 3.9, 24.87], [2.76, 1.94, 24.7], [2.77, 3.55, 25.28], [2.77, 3.12, 26.99], [0.92, 4.01, 7.05], [0.92, 4.18, 8.71], [0.92, 5.92, 8.92], [2.76, 3.89, 9.25], [0.92, 7.8, 11.09], [2.76, 5.78, 11.39], [2.76, 7.51, 11.61], [2.77, 7.67, 13.28], [0.92, 5.72, 13.87], [0.92, 5.55, 15.54], [0.92, 7.72, 15.76], [2.77, 5.85, 16.07], [0.92, 5.85, 17.89], [2.77, 3.98, 18.2], [2.77, 6.15, 18.42], [2.77, 5.99, 20.09], [0.92, 4.04, 20.68], [0.92, 4.19, 22.33], [0.91, 5.92, 22.59], [2.76, 3.95, 22.93], [0.94, 7.77, 24.82], [2.76, 5.68, 25.34], [2.76, 7.44, 25.35], [2.76, 7.77, 26.99], [0.92, 7.92, 7.05], [0.92, 8.09, 8.71], [0.92, 9.82, 8.92], [2.76, 7.79, 9.25], [0.92, 0.0, 11.09], [2.76, 9.68, 11.39], [2.76, 11.41, 11.61], [2.77, 11.57, 13.28], [0.92, 9.62, 13.87], [0.92, 9.45, 15.54], [0.92, 11.62, 15.76], [2.77, 9.75, 16.07], [0.92, 9.75, 17.89], [2.77, 7.89, 18.2], [2.77, 10.05, 18.42], [2.77, 9.89, 20.09], [0.92, 7.94, 20.68], [0.92, 8.09, 22.34], [0.93, 9.83, 22.59], [2.76, 7.79, 22.96], [0.93, 0.02, 24.68], [2.76, 9.8, 25.28], [2.77, 11.5, 25.13], [2.76, 0.45, 26.8], [4.61, 0.11, 7.05], [4.61, 0.28, 8.71], [4.6, 2.02, 8.92], [6.45, 11.69, 9.25], [4.6, 3.9, 11.09], [6.45, 1.88, 11.39], [6.45, 3.61, 11.61], [6.45, 3.77, 13.28], [4.61, 1.82, 13.87], [4.61, 1.65, 15.54], [4.61, 3.82, 15.76], [6.45, 1.95, 16.07], [4.61, 1.95, 17.89], [6.45, 0.08, 18.2], [6.45, 2.25, 18.42], [6.45, 2.08, 20.09], [4.61, 0.13, 20.68], [4.62, 0.28, 22.34], [4.59, 2.01, 22.59], [6.45, 11.69, 22.89], [4.59, 3.9, 24.87], [6.45, 1.9, 24.93], [6.45, 3.61, 25.27], [6.45, 3.6, 26.99], [4.61, 4.01, 7.05], [4.61, 4.18, 8.71], [4.6, 5.92, 8.92], [6.45, 3.89, 9.25], [4.6, 7.8, 11.09], [6.45, 5.78, 11.39], [6.45, 7.51, 11.61], [6.45, 7.67, 13.28], [4.61, 5.72, 13.87], [4.61, 5.55, 15.54], [4.61, 7.72, 15.76], [6.45, 5.85, 16.07], [4.61, 5.85, 17.89], [6.45, 3.98, 18.2], [6.45, 6.15, 18.42], [6.45, 5.99, 20.09], [4.61, 4.04, 20.68], [4.61, 4.19, 22.33], [4.62, 5.92, 22.59], [6.45, 3.9, 22.96], [4.59, 7.77, 24.82], [6.45, 5.74, 25.18], [6.45, 7.5, 25.35], [6.45, 7.71, 26.99], [4.61, 7.92, 7.05], [4.61, 8.09, 8.71], [4.6, 9.82, 8.92], [6.45, 7.79, 9.25], [4.6, 0.0, 11.09], [6.45, 9.68, 11.39], [6.45, 11.41, 11.61], [6.45, 11.57, 13.28], [4.61, 9.62, 13.87], [4.61, 9.45, 15.54], [4.61, 11.62, 15.76], [6.45, 9.75, 16.07], [4.61, 9.75, 17.89], [6.45, 7.89, 18.2], [6.45, 10.05, 18.42], [6.45, 9.89, 20.09], [4.61, 7.94, 20.68], [4.61, 8.09, 22.34], [4.6, 9.83, 22.59], [6.45, 7.81, 22.9], [4.6, 0.02, 24.69], [6.45, 9.68, 25.1], [6.45, 11.42, 25.2], [6.46, 0.04, 26.84], [6.46, 0.11, 50.55], [6.45, 4.37, 49.65], [2.77, 9.72, 49.92], [1.15, 4.94, 49.79], [6.46, 2.0, 49.57], [4.38, 4.94, 49.79], [4.74, 10.78, 49.73], [2.77, 7.62, 49.72], [0.8, 10.78, 49.72], [6.45, 7.8, 49.58], [2.77, 1.9, 49.56], [1.04, 1.03, 48.23], [6.46, 9.57, 48.14], [4.5, 1.03, 48.23], [4.59, 6.8, 48.41], [2.77, 3.92, 48.37], [0.95, 6.8, 48.41], [6.46, 11.69, 47.06], [2.77, 5.86, 47.01], [4.43, 2.84, 46.81], [6.45, 5.86, 46.97], [1.11, 2.84, 46.81], [0.78, 8.63, 46.83], [2.77, 11.66, 46.95], [4.76, 8.63, 46.83], [6.45, 3.77, 46.09], [2.77, 9.54, 46.08], [6.45, 7.6, 45.4], [2.77, 1.75, 45.4], [6.45, 11.56, 44.69], [2.76, 5.71, 44.69], [1.08, 0.82, 43.92], [6.46, 9.43, 43.87], [4.45, 0.83, 43.93], [4.77, 6.67, 43.92], [2.77, 3.58, 43.87], [0.76, 6.68, 43.93], [6.46, 3.66, 43.8], [2.77, 9.51, 43.8], [0.93, 8.58, 42.52], [6.46, 5.65, 42.52], [4.61, 8.58, 42.52], [4.61, 2.72, 42.52], [2.77, 11.5, 42.52], [0.93, 2.72, 42.52], [6.45, 7.65, 41.24], [2.77, 1.79, 41.24], [4.45, 10.48, 41.11], [6.45, 1.87, 41.16], [1.09, 10.48, 41.11], [0.77, 4.63, 41.11], [2.77, 7.72, 41.16], [4.77, 4.62, 41.11], [6.46, 11.45, 40.35], [2.77, 5.59, 40.35], [6.45, 3.7, 39.63], [2.77, 9.55, 39.63], [6.45, 7.66, 38.92], [2.76, 1.81, 38.92], [1.08, 8.62, 38.15], [6.46, 5.53, 38.1], [4.45, 8.63, 38.16], [4.77, 2.77, 38.15], [2.77, 11.39, 38.1], [0.76, 2.78, 38.16], [6.46, 11.46, 38.03], [2.77, 5.61, 38.03], [0.93, 4.68, 36.75], [6.46, 1.75, 36.75], [4.61, 4.68, 36.75], [4.61, 10.53, 36.75], [2.77, 7.6, 36.75], [0.93, 10.53, 36.75], [6.45, 3.74, 35.47], [2.77, 9.6, 35.47], [4.45, 6.58, 35.34], [6.45, 9.67, 35.39], [1.09, 6.58, 35.34], [0.77, 0.73, 35.34], [2.77, 3.82, 35.39], [4.77, 0.72, 35.34], [6.46, 7.54, 34.58], [2.77, 1.69, 34.58], [6.45, 11.5, 33.86], [2.77, 5.65, 33.86], [6.45, 3.71, 33.13], [2.77, 9.51, 33.15], [1.1, 4.6, 32.44], [6.46, 1.57, 32.32], [4.44, 4.6, 32.45], [4.79, 10.43, 32.48], [2.77, 7.39, 32.34], [0.75, 10.43, 32.48], [6.46, 7.39, 32.29], [2.77, 1.57, 32.26], [0.87, 0.54, 30.99], [6.46, 9.34, 30.93], [4.66, 0.54, 30.99], [4.6, 6.44, 30.89], [2.77, 3.6, 31.02], [0.93, 6.44, 30.89], [6.45, 11.34, 29.76], [2.77, 5.47, 29.69], [4.46, 2.44, 29.53], [6.46, 5.56, 29.7], [1.08, 2.44, 29.53], [0.74, 8.33, 29.58], [2.77, 11.44, 29.69], [4.8, 8.33, 29.58], [6.45, 3.48, 29.01], [2.77, 9.16, 29.53], [2.77, 1.63, 28.19]], "relaxed_positions_A": [[0.92, 0.11, 7.05], [0.92, 0.28, 8.71], [0.92, 2.02, 8.92], [2.76, 11.69, 9.25], [0.92, 3.9, 11.09], [2.76, 1.88, 11.39], [2.76, 3.61, 11.61], [2.77, 3.77, 13.28], [0.92, 1.82, 13.87], [0.92, 1.65, 15.54], [0.92, 3.82, 15.76], [2.77, 1.95, 16.07], [0.92, 1.95, 17.89], [2.77, 0.08, 18.2], [2.77, 2.25, 18.42], [2.77, 2.08, 20.09], [0.92, 0.13, 20.68], [0.92, 0.3, 22.34], [0.95, 2.03, 22.55], [2.76, 11.67, 22.92], [0.95, 3.89, 24.7], [2.76, 1.93, 24.7], [2.77, 3.6, 25.22], [2.77, 3.18, 26.93], [0.92, 4.01, 7.05], [0.92, 4.18, 8.71], [0.92, 5.92, 8.92], [2.76, 3.89, 9.25], [0.92, 7.8, 11.09], [2.76, 5.78, 11.39], [2.76, 7.51, 11.61], [2.77, 7.67, 13.28], [0.92, 5.72, 13.87], [0.92, 5.55, 15.54], [0.92, 7.72, 15.76], [2.77, 5.85, 16.07], [0.92, 5.85, 17.89], [2.77, 3.98, 18.2], [2.77, 6.15, 18.42], [2.77, 5.99, 20.09], [0.92, 4.04, 20.68], [0.92, 4.21, 22.34], [0.91, 5.94, 22.56], [2.76, 3.96, 22.88], [0.97, 7.76, 24.72], [2.76, 5.7, 25.28], [2.76, 7.49, 25.33], [2.77, 7.75, 26.98], [0.92, 7.92, 7.05], [0.92, 8.09, 8.71], [0.92, 9.82, 8.92], [2.76, 7.79, 9.25], [0.92, 0.0, 11.09], [2.76, 9.68, 11.39], [2.76, 11.41, 11.61], [2.77, 11.57, 13.28], [0.92, 9.62, 13.87], [0.92, 9.45, 15.54], [0.92, 11.62, 15.76], [2.77, 9.75, 16.07], [0.92, 9.75, 17.89], [2.77, 7.89, 18.2], [2.77, 10.05, 18.42], [2.77, 9.89, 20.09], [0.92, 7.94, 20.68], [0.92, 8.1, 22.35], [0.92, 9.84, 22.57], [2.76, 7.81, 22.89], [0.94, -0.01, 24.63], [2.76, 9.81, 25.31], [2.77, 11.54, 25.13], [2.77, 0.48, 26.8], [4.61, 0.11, 7.05], [4.61, 0.28, 8.71], [4.6, 2.02, 8.92], [6.45, 11.69, 9.25], [4.6, 3.9, 11.09], [6.45, 1.88, 11.39], [6.45, 3.61, 11.61], [6.45, 3.77, 13.28], [4.61, 1.82, 13.87], [4.61, 1.65, 15.54], [4.61, 3.82, 15.76], [6.45, 1.95, 16.07], [4.61, 1.95, 17.89], [6.45, 0.08, 18.2], [6.45, 2.25, 18.42], [6.45, 2.08, 20.09], [4.61, 0.13, 20.68], [4.61, 0.3, 22.34], [4.58, 2.03, 22.55], [6.45, 11.73, 22.84], [4.58, 3.89, 24.7], [6.45, 1.92, 24.94], [6.46, 3.7, 25.2], [6.46, 3.7, 26.91], [4.61, 4.01, 7.05], [4.61, 4.18, 8.71], [4.6, 5.92, 8.92], [6.45, 3.89, 9.25], [4.6, 7.8, 11.09], [6.45, 5.78, 11.39], [6.45, 7.51, 11.61], [6.45, 7.67, 13.28], [4.61, 5.72, 13.87], [4.61, 5.55, 15.54], [4.61, 7.72, 15.76], [6.45, 5.85, 16.07], [4.61, 5.85, 17.89], [6.45, 3.98, 18.2], [6.45, 6.15, 18.42], [6.45, 5.99, 20.09], [4.61, 4.04, 20.68], [4.61, 4.21, 22.34], [4.62, 5.94, 22.56], [6.45, 3.91, 22.89], [4.56, 7.76, 24.72], [6.45, 5.78, 25.06], [6.45, 7.59, 25.27], [6.45, 7.7, 26.92], [4.61, 7.92, 7.05], [4.61, 8.09, 8.71], [4.6, 9.82, 8.92], [6.45, 7.79, 9.25], [4.6, 0.0, 11.09], [6.45, 9.68, 11.39], [6.45, 11.41, 11.61], [6.45, 11.57, 13.28], [4.61, 9.62, 13.87], [4.61, 9.45, 15.54], [4.61, 11.62, 15.76], [6.45, 9.75, 16.07], [4.61, 9.75, 17.89], [6.45, 7.89, 18.2], [6.45, 10.05, 18.42], [6.45, 9.89, 20.09], [4.61, 7.94, 20.68], [4.61, 8.1, 22.35], [4.61, 9.84, 22.57], [6.45, 7.83, 22.88], [4.59, -0.01, 24.63], [6.45, 9.71, 25.06], [6.45, 11.51, 25.19], [6.45, 0.05, 26.83], [6.46, 0.1, 50.55], [6.45, 4.36, 49.65], [2.77, 9.72, 49.92], [1.15, 4.93, 49.79], [6.46, 1.99, 49.57], [4.38, 4.93, 49.79], [4.73, 10.78, 49.73], [2.77, 7.62, 49.73], [0.8, 10.77, 49.72], [6.45, 7.79, 49.58], [2.77, 1.89, 49.57], [1.04, 1.02, 48.23], [6.46, 9.56, 48.14], [4.5, 1.03, 48.23], [4.59, 6.79, 48.41], [2.77, 3.91, 48.37], [0.94, 6.79, 48.41], [6.45, 11.68, 47.06], [2.77, 5.85, 47.01], [4.42, 2.83, 46.81], [6.45, 5.85, 46.98], [1.11, 2.83, 46.81], [0.78, 8.62, 46.83], [2.77, 11.65, 46.95], [4.76, 8.62, 46.83], [6.45, 3.76, 46.09], [2.77, 9.53, 46.08], [6.45, 7.59, 45.4], [2.77, 1.74, 45.4], [6.45, 11.55, 44.69], [2.76, 5.7, 44.69], [1.08, 0.81, 43.92], [6.46, 9.43, 43.87], [4.45, 0.82, 43.93], [4.77, 6.66, 43.92], [2.77, 3.57, 43.87], [0.76, 6.67, 43.93], [6.46, 3.65, 43.8], [2.77, 9.5, 43.8], [0.92, 8.57, 42.52], [6.45, 5.64, 42.52], [4.61, 8.57, 42.52], [4.61, 2.72, 42.52], [2.77, 11.49, 42.52], [0.92, 2.72, 42.52], [6.45, 7.64, 41.24], [2.77, 1.79, 41.24], [4.45, 10.47, 41.11], [6.45, 1.86, 41.16], [1.09, 10.47, 41.11], [0.76, 4.62, 41.11], [2.76, 7.71, 41.16], [4.77, 4.62, 41.11], [6.46, 11.44, 40.35], [2.77, 5.59, 40.35], [6.45, 3.69, 39.63], [2.77, 9.54, 39.63], [6.45, 7.65, 38.92], [2.76, 1.8, 38.92], [1.08, 8.61, 38.16], [6.46, 5.53, 38.1], [4.45, 8.62, 38.16], [4.77, 2.76, 38.16], [2.77, 11.38, 38.1], [0.76, 2.77, 38.16], [6.46, 11.45, 38.03], [2.77, 5.6, 38.03], [0.92, 4.67, 36.75], [6.45, 1.74, 36.75], [4.61, 4.67, 36.75], [4.61, 10.52, 36.75], [2.77, 7.59, 36.75], [0.92, 10.52, 36.75], [6.45, 3.74, 35.47], [2.77, 9.59, 35.47], [4.45, 6.57, 35.34], [6.45, 9.66, 35.4], [1.09, 6.57, 35.34], [0.76, 0.72, 35.34], [2.76, 3.81, 35.4], [4.77, 0.72, 35.34], [6.46, 7.54, 34.58], [2.77, 1.68, 34.58], [6.45, 11.5, 33.87], [2.77, 5.64, 33.87], [6.45, 3.7, 33.16], [2.77, 9.52, 33.17], [1.09, 4.62, 32.41], [6.45, 1.57, 32.3], [4.45, 4.62, 32.41], [4.77, 10.45, 32.44], [2.77, 7.39, 32.32], [0.76, 10.45, 32.45], [6.45, 7.43, 32.28], [2.77, 1.61, 32.23], [0.88, 0.57, 30.98], [6.45, 9.38, 30.95], [4.65, 0.57, 30.98], [4.59, 6.48, 30.9], [2.77, 3.65, 31.0], [0.94, 6.48, 30.9], [6.45, 11.35, 29.73], [2.77, 5.52, 29.64], [4.48, 2.48, 29.48], [6.45, 5.64, 29.66], [1.06, 2.48, 29.48], [0.73, 8.37, 29.52], [2.77, 11.47, 29.66], [4.81, 8.37, 29.52], [6.45, 3.54, 28.92], [2.77, 9.18, 29.52], [2.77, 1.7, 28.14]], "largest_force_eV_per_A": 0.13}, "notes_on_the_results": {"warnings": ["Alone, the slab of ZnAl₂S₄ has states deep in its gap, as a face that isn't fully reconstructed does. Its bare levels, the dipole and the work may therefore be far from a real surface's, and so may the line-up where the crystals hardly bond."]}, "run_times": ["structure search with the learned potential PET-MAD and D3 (256 atoms): 656 s on 16 vCPUs (Intel Xeon).", "r²SCAN+rVV10 potentials and edges of a bulk crystal in our DFT code, 2 runs (14 to 16 atoms): 6 to 11 s each on 16 vCPUs (AMD EPYC, Intel Xeon).", "HSE06 band edges of a bulk crystal in our DFT code, 2 runs (14 to 16 atoms): 12 to 13 s each on 16 vCPUs (AMD EPYC, Intel Xeon).", "r²SCAN+rVV10 relaxation of a slab in our DFT code, 3 runs (112 to 256 atoms): 85 to 1,272 s each on 16 vCPUs (AMD EPYC, Intel Xeon).", "r²SCAN+rVV10 single point of a slab in our DFT code, 3 runs (112 to 256 atoms): 59 to 827 s each on 16 vCPUs (Intel Xeon)."]}